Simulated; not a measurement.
{"film": "amorphous SnO₂", "defect": "one H in an oxygen vacancy", "series": "Single H atoms in oxygen vacancies in amorphous SnO₂, from site to site", "method": "Plane-wave PAW DFT in our DFT code, at the one k-point (¼, ¼, ¼) and at the film's own fixed lattice. r²SCAN found the structures, with the middle of a smooth cutoff at 330 eV in the searches and then at 540 eV. HSE06, DD-PBE0 and HISS are single points at those structures, at 510 eV. DD-PBE0 has 1/ε∞ = 0.259 of exact exchange, by the film's calculated ε∞, and HISS is a double range-separated hybrid. An even number of electrons was relaxed without spin, and then tested for a lower magnetic state in r²SCAN, but in the hybrids only at saddles with a narrow gap. \"HSE06, relaxed\" is no single point, but has each structure converged again in HSE06. At each charge DFT relaxed starting structures about the site, and for a full shell that stayed there a learned potential proposed more. The lowest form at the site was taken, which needn't be the lowest in the cell. Where hops were searched, it then settled, step by step, into any lower minimum that it reaches with its electrons kept, either over less than 0.2 eV or, if that minimum is no hop away, by a way no higher than its lowest hop. Values are for the settled form unless they say otherwise. Only forms with the H on metal were searched, and a hydroxyl beside trapped electrons may lie lower, as one did by 1.1 eV in r²SCAN in a cell of amorphous SnO₂. Further electrons count as the defect's if a metal within 4.2 Å of the H has a good share of them, so their trap may be a new bond beside it. Some starts at −1 moved metals, an O or the H by 1 to 3 Å to make room for one, and how fast such a form arises is unknown. The learned potential followed up only the first round of those starts, and only where that gave a new or lower form. A hop moves an O or H by over 1.5 Å to another site, or changes what an H is bonded to. It keeps any trapped electrons at every minimum and saddle on its way, and in r²SCAN has a barrier back of at least 0.15 eV. Its barrier is r²SCAN's highest saddle over the start, with no zero-point energy or correction for images. Where it has several, those within 0.1 eV of that one were tested too, and some lower ones, as where its prefactor is large. Its rate adds the waiting time over any of them that lengthens the wait by a quarter or more in some method. An untested one may still be the slowest. A rate is along that one way, and counts no time in any minimum but the start. A hop's end may fall further. A single hop may be undone, so these aren't the activation energies of diffusion. Climbing-image nudged elastic bands (NEBs) ran towards the likeliest neighbouring minima. A saddle was sought at each hump, and any that converged was relaxed down both sides, until saddles, or NEBs with no hump, joined the two ends, or a few rounds had run. The lowest hops found are given, with each sort of end in turn. Rates are from harmonic transition-state theory with quantum modes and no thermal expansion, times Skodje and Truhlar's tunnelling factor for a parabolic barrier. A prefactor is one saddle's rate divided by exp(−barrier/kT), so it includes the zero-point energy, which the barrier leaves out. Every method's rate has r²SCAN's prefactor, in which any other mode within 15 cm⁻¹ of zero counts as 15. The modes are the whole cell's, at the lower cutoff. Structures and charges are r²SCAN's. A metal counts as bonded to O and to H within 2.6 and 2.35 Å for Sn. A bond to O is broken or made if it passes that by 0.15 Å on both sides. Coordinates are in Å from the O, the vacant site, the H or the middle of two H.", "film's_making": "The film is modelled by 6 cubic and periodic cells of 156 atoms, with no surface and no hydrogen of their own. They're fully oxidised (Sn at +4), so no cation dopes them, and they have no carriers. A learned potential cooled each from a melt, at 30 K/ps from 1,900 to 700 K, at no pressure. r²SCAN relaxed the cells to zero pressure, though a cube keeps a shear stress, mostly of 1 to 2 GPa, and aged them: it put a vacancy (neutral, and +2) or a proton at each O, or a hydride beside each metal atom, relaxed, undid that and relaxed again, and kept forms that were over 0.04 eV lower with no O–O or metal–metal bond. A wider search can still find lower ones. A sputtered or ALD film isn't made so, and its structure may differ.", "known_errors": "A random sample of defects was repeated, across some tens of amorphous oxides of In or Sn with various other cations. At the same structures, 55 r²SCAN barriers differed in VASP by 0.04 eV (root mean square; 5% of their mean). Against the RPA at the same structures, 227 barriers differed by 14% of their mean in r²SCAN, 8% in HSE06, 7% in DD-PBE0 and 18% in HISS (root mean squares). On average r²SCAN's were 7% lower, and HISS's 7% higher. The following tests are of the same methods in amorphous In–Ga–Zn oxides, and not in this film. At 34 sites r²SCAN's search was repeated with twice the effort and another seed. Of their 50 lowest barriers, 37 stayed within 0.05 eV. The rest moved by a median of 24%, and three several-fold, mostly as the defect began in another form. At the full cutoff and with opposite finite differences, 12 hops' r²SCAN prefactors moved by 0.08 of a decade (root mean square; 20%), but the harmonic approximation itself wasn't tested. Converged again in cells eight times as large, in r²SCAN at the lower cutoff, 61 barriers moved by 0.10 eV (root mean square; 12% of their mean), and most where the defect rearranges the film widely. Nine more had saddles whose filled level lay over r²SCAN's conduction edge or within 0.3 eV of it, and at least four of those ionised. Even with their electrons kept at the defect, the nine fell by 25% on average (17% in HSE06 at those structures), and two by over 75%.", "lab_check": "Nothing that this method gives for defects in this film has been checked against measurements. Against six measured amorphous oxides with Sn or Mg, HSE06's gaps were on average 31% too narrow, and HISS's and DD-PBE0's 12 and 15% off (root mean squares). What follows is of the same method in oxides of In, Ga and Zn alone. We found no measured barrier or rate that is known to be this defect's, so these values are unchecked. Models of films' anneals and transistors' drift that were built on like calculations have missed their tests against measurements.", "cell": {"atoms": "Sn52 O104", "side_Å": 12.75, "film's_density_g/cm³": 6.41}, "site": "cell 6, site 133 (Sn3), an O that was chosen at random, apart from its cell's others", "charges": [{"charge": "+1", "start": {"vacant_O_site_in_the_perfect_film": {"its_metals_(and_how_many_O_each_has)": "Sn at 2.02 Å (6 O), Sn at 2.03 Å (5 O), Sn at 2.14 Å (6 O)", "Bader_charge_e": -1.28, "electron's_potential_energy_over_the_mean_at_O_eV": -0.09}, "hydrogen_is": "H on metal", "hydrogen": [{"nearest_O_Å": 2.595, "its_metals": "Sn at 1.88 Å (5 O), Sn at 1.97 Å (4 O)", "Bader_charge_e": -0.46}]}, "search": "36 relaxations at neighbouring places, 19 NEBs and 26 saddles", "ionising": "It can give electrons to the conduction band, as it becomes a hydroxyl. In r²SCAN the lowest such way found has its top 0.87 eV over the start. That is only an upper bound, and has no rate, since the band lies well over its true edge at this k-point. That way is lower than any hop that was found at this charge, so in r²SCAN it would probably ionise first.", "hops": [{"hop": "from H on metal to a hydroxyl", "saddles_on_the_way": 1, "H_moves_Å": [2.37], "film's_change": {"furthest_move": "O by 1.06 Å", "move_over_0.5_Å": "1 O and 1 Sn", "bonds_broken": "2 Sn–O", "bonds_made": "1 Sn–O"}, "saddle": {"its_unstable_mode_moves_most": "H", "hydrogen": [{"nearest_O_Å": 1.385, "next_O_Å": 2.4, "between_those_O_Å": 2.73, "nearest_O's_metals": "Sn at 2.05 Å (4 O), Sn at 2.29 Å (6 O), Sn at 2.29 Å (6 O)", "its_metals": "Sn at 2.01 Å (5 O), Sn at 2.30 Å (4 O)", "Bader_charge_e": 0.07}], "atoms_within_3.5_Å_of_the_moving_H_xyz": "H 0.00 0.00 0.00; O -0.42 -1.11 -0.72; Sn 0.03 2.01 0.03; Sn -2.02 -0.95 0.56; O -0.66 1.36 -1.86; Sn -0.37 -0.31 -2.87; O 1.22 -2.48 1.10; O -1.59 -1.26 2.41; O 2.03 2.43 -0.23; O -3.13 0.74 0.73; O 1.28 -0.06 3.05; Sn 0.35 -3.26 -0.59; O 0.84 2.55 1.98; O 1.65 -0.04 -2.96", "imaginary_wavenumber_cm⁻¹": 1380}, "end": {"hydrogen_is": "a hydroxyl", "hydrogen": [{"nearest_O_Å": 0.972, "next_O_Å": 2.46, "between_those_O_Å": 2.75, "nearest_O's_metals": "Sn at 2.17 Å (6 O), Sn at 2.19 Å (6 O), Sn at 2.49 Å (4 O)", "Bader_charge_e": 0.58}], "trapped_electrons": {"of_the_highest_filled_level": "Sn with 4 O has 18% (and gains 0.79 e), Sn with 5 O has 10% (and gains 0.42 e)", "closest_of_those_metals": "Sn–Sn at 2.91 Å, against 3.55 in the perfect film"}}, "end_over_the_start_eV": {"r²SCAN": -0.42, "HSE06": -0.47, "DD-PBE0": -0.45, "HISS": -0.26}, "barrier_eV": {"r²SCAN": 1.26, "HSE06": 1.34, "DD-PBE0": 1.37, "HISS": 1.7, "HSE06, relaxed": 1.32}, "barrier's_range_across_methods": {"eV": 0.44, "percent_of_their_mean": 31}, "zero-point_change_eV": -0.11, "rates": {"100 °C": {"prefactor_THz": 14000.0, "log10_of_the_rate_per_second": {"r²SCAN": -0.9, "HSE06": -2.0, "DD-PBE0": -2.4, "HISS": -6.8, "HSE06, relaxed": -1.7}, "range_in_decades": 5.9, "H's_rate_over_D's": 5.1}, "250 °C": {"prefactor_THz": 3000.0, "log10_of_the_rate_per_second": {"r²SCAN": 3.3, "HSE06": 2.6, "DD-PBE0": 2.2, "HISS": -0.9, "HSE06, relaxed": 2.8}, "range_in_decades": 4.2, "H's_rate_over_D's": 2.3}, "400 °C": {"prefactor_THz": 1800.0, "log10_of_the_rate_per_second": {"r²SCAN": 5.8, "HSE06": 5.2, "DD-PBE0": 5.0, "HISS": 2.5, "HSE06, relaxed": 5.4}, "range_in_decades": 3.3, "H's_rate_over_D's": 1.8}}, "notes": ["At the end, relaxing in HSE06 led to another structure, with a move of 0.5 Å, so that has no value.", "Its prefactor is unusually large, as the modes are much softer at the saddle. The harmonic rate may be too high."]}, {"hop": "from H on metal to a hydroxyl", "saddles_on_the_way": 1, "H_moves_Å": [2.31], "film's_change": {"furthest_move": "O by 0.57 Å", "move_over_0.5_Å": "1 O", "bonds_broken": "1 Sn–O", "bonds_made": "1 Sn–O"}, "saddle": {"its_unstable_mode_moves_most": "H", "hydrogen": [{"nearest_O_Å": 1.475, "its_metals": "Sn at 2.28 Å (4 O)", "Bader_charge_e": -0.02}], "atoms_within_3.5_Å_of_the_moving_H_xyz": "H 0.00 0.00 0.00; O 0.81 -0.13 1.23; Sn -1.88 -0.88 -0.94; Sn -0.31 1.45 1.92; Sn -0.25 1.96 -1.45; O 0.50 2.53 0.43; O -1.64 -1.95 0.75; O 0.87 -2.67 -0.60; O -0.70 -1.51 -2.50; O 1.75 2.19 -1.74; O -2.27 1.67 1.76; Sn 2.98 0.18 1.65; O -3.30 0.62 -0.65", "imaginary_wavenumber_cm⁻¹": 1403}, "end": {"hydrogen_is": "a hydroxyl", "hydrogen": [{"nearest_O_Å": 0.986, "next_O_Å": 2.0, "between_those_O_Å": 2.91, "nearest_O's_metals": "Sn at 2.19 Å (6 O), Sn at 2.24 Å (6 O), Sn at 2.35 Å (6 O)", "Bader_charge_e": 0.63}], "trapped_electrons": {"of_the_highest_filled_level": "Sn with 5 O has 16% (and gains 0.58 e), Sn with 4 O has 15% (and gains 0.57 e)", "closest_of_those_metals": "Sn–Sn at 3.05 Å, against 3.55 in the perfect film"}}, "end_over_the_start_eV": {"r²SCAN": 0.04, "HSE06": -0.03, "DD-PBE0": -0.02, "HISS": 0.06, "HSE06, relaxed": -0.03}, "barrier_eV": {"r²SCAN": 1.42, "HSE06": 1.51, "DD-PBE0": 1.54, "HISS": 1.78, "HSE06, relaxed": 1.44}, "barrier's_range_across_methods": {"eV": 0.36, "percent_of_their_mean": 23}, "zero-point_change_eV": -0.11, "rates": {"100 °C": {"prefactor_THz": 26000.0, "log10_of_the_rate_per_second": {"r²SCAN": -2.8, "HSE06": -4.0, "DD-PBE0": -4.4, "HISS": -7.6, "HSE06, relaxed": -3.1}, "range_in_decades": 4.9, "H's_rate_over_D's": 6.1}, "250 °C": {"prefactor_THz": 5000.0, "log10_of_the_rate_per_second": {"r²SCAN": 2.0, "HSE06": 1.1, "DD-PBE0": 0.9, "HISS": -1.5, "HSE06, relaxed": 1.8}, "range_in_decades": 3.5, "H's_rate_over_D's": 2.5}, "400 °C": {"prefactor_THz": 2900.0, "log10_of_the_rate_per_second": {"r²SCAN": 4.8, "HSE06": 4.1, "DD-PBE0": 3.9, "HISS": 2.1, "HSE06, relaxed": 4.7}, "range_in_decades": 2.7, "H's_rate_over_D's": 1.9}}, "notes": ["Its prefactor is unusually large, as the modes are much softer at the saddle. The harmonic rate may be too high."]}, {"hop": "from H on metal to a hydroxyl", "saddles_on_the_way": 1, "H_moves_Å": [2.47], "film's_change": {"furthest_move": "Sn by 0.32 Å"}, "saddle": {"its_unstable_mode_moves_most": "H", "hydrogen": [{"nearest_O_Å": 1.618, "its_metals": "Sn at 1.91 Å (4 O)", "Bader_charge_e": 0.04}], "atoms_within_3.5_Å_of_the_moving_H_xyz": "H 0.00 0.00 0.00; O 0.78 -1.42 -0.01; Sn -1.87 0.02 -0.42; O -0.73 -0.63 -2.11; O 0.99 0.70 2.10; O -1.78 -1.06 1.33; Sn -0.20 -2.56 1.45; Sn 0.03 -2.51 -1.79; Sn -0.19 3.01 -1.00; Sn 2.99 -1.27 -0.68; Sn -0.29 2.23 2.46; O 0.54 3.18 0.90; O -1.24 -3.16 -0.26; O -0.81 2.08 -2.66", "imaginary_wavenumber_cm⁻¹": 1284}, "end": {"hydrogen_is": "a hydroxyl", "hydrogen": [{"nearest_O_Å": 0.974, "next_O_Å": 2.16, "between_those_O_Å": 2.94, "nearest_O's_metals": "Sn at 2.13 Å (7 O), Sn at 2.33 Å (6 O), Sn at 2.37 Å (6 O)", "Bader_charge_e": 0.6}], "trapped_electrons": {"of_the_highest_filled_level": "Sn with 4 O has 16% (and gains 0.61 e), Sn with 5 O has 15% (and gains 0.55 e)", "closest_of_those_metals": "Sn–Sn at 3.08 Å, against 3.55 in the perfect film"}}, "end_over_the_start_eV": {"r²SCAN": -0.38, "HSE06": -0.39, "DD-PBE0": -0.37, "HISS": -0.18, "HSE06, relaxed": -0.4}, "barrier_eV": {"r²SCAN": 1.68, "HSE06": 1.74, "DD-PBE0": 1.77, "HISS": 2.0, "HSE06, relaxed": 1.73}, "barrier's_range_across_methods": {"eV": 0.32, "percent_of_their_mean": 18}, "zero-point_change_eV": -0.09, "rates": {"100 °C": {"prefactor_THz": 2000.0, "log10_of_the_rate_per_second": {"r²SCAN": -7.3, "HSE06": -8.2, "DD-PBE0": -8.6, "HISS": -11.7, "HSE06, relaxed": -8.1}, "range_in_decades": 4.3, "H's_rate_over_D's": 4.0}, "250 °C": {"prefactor_THz": 610.0, "log10_of_the_rate_per_second": {"r²SCAN": -1.4, "HSE06": -2.0, "DD-PBE0": -2.2, "HISS": -4.5, "HSE06, relaxed": -1.9}, "range_in_decades": 3.1, "H's_rate_over_D's": 2.2}, "400 °C": {"prefactor_THz": 400.0, "log10_of_the_rate_per_second": {"r²SCAN": 2.1, "HSE06": 1.6, "DD-PBE0": 1.4, "HISS": -0.4, "HSE06, relaxed": 1.7}, "range_in_decades": 2.4, "H's_rate_over_D's": 1.8}}}]}], "note_on_the_runs": "A run of rough relaxations has up to four, with the time of all and the steps of the longest.", "run_times": ["rough r²SCAN relaxations of a search, in our DFT code, 9 runs (156 atoms): 549 to 1,367 s each on 4 vCPUs (AMD EPYC, AMD EPYC 9755, Intel Xeon).", "rough r²SCAN bands, with their saddles and descents, in our DFT code, 19 runs (156 atoms): 664 to 4,446 s each on 4 vCPUs (AMD EPYC, AMD EPYC 9755, Intel Xeon).", "r²SCAN saddle search and single point, in our DFT code, 4 runs (156 atoms): 279 to 354 s each on 8 vCPUs (AMD EPYC, AMD EPYC 9755).", "single points in HSE06, DD-PBE0, HISS, with the search for lower states, in our DFT code, 6 runs (156 atoms): 35 to 146 s each on one H100.", "HSE06 saddle search and single point, in our DFT code, 3 runs (156 atoms): 27 to 42 s each on one H100.", "r²SCAN relaxation and single point, in our DFT code, 3 runs (156 atoms): 200 to 251 s each on 8 vCPUs (AMD EPYC 9755).", "HSE06 relaxation and single point, in our DFT code, 3 runs (156 atoms): 21 to 39 s each on one H100.", "the whole cell's rough r²SCAN force constants, by finite differences, in our DFT code, 4 runs (156 atoms): 140 to 201 s each on one H100."]}